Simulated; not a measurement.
{"formula": "In3AlSb4", "space_group": "I-42m", "property": "Seebeck coefficient against doping and temperature", "of": {"carriers": "electrons"}, "method": {"name": "Boltzmann equation at a constant relaxation time, on r²SCAN's bands with spin–orbit coupling and without rVV10", "program": "The DFT code and BoltzTraP2 26.3.1", "known_error": "In our tests on 18 doped crystals with gaps under 1 eV in r²SCAN, it missed 76 measured coefficients by 24 μV/K in the median, and nine in ten by under 100."}, "notes": ["BoltzTraP2 interpolated the bands from 136 k-points that symmetry leaves distinct, and misses further points near the edges by about 2 meV.", "Each mass is that of one parabolic band with as many electrons and the same conductivity or Seebeck coefficient. Those are of the electrons alone, and count the undoped crystal's own among them.", "The values without an axis are for grains of all orientations side by side.", "While one sign of carrier conducts, the coefficient depends on how the relaxation time changes with energy, and not on its length. The second set of values has scattering in proportion to the density of states, which in doped crystals missed measurements by more, nearly always falling short, and sometimes had the wrong sign.", "Doping only moves the Fermi level in the static crystal's bands, which is crude at 10²¹ per cm³. Phonon drag and polarons are left out, and whether the crystal can be so doped or so heated isn't calculated.", "The remaining notes are on the crystal's structure and ground state.", "Without spin–orbit coupling, a narrow gap in r²SCAN+rVV10 of a compound of Sb, Te, Hg or Tl can be too wide as well as too narrow.", "With spin–orbit coupling a gap in r²SCAN+rVV10 is usually too narrow, so it needn't be nearer the real one than the gap without."], "caution": "Some of these results are doubtful; see the notes after them.", "structure": {"cell": {"a": 6.425, "c": 12.845}, "sites": [["In", "2a", 0, 0, 0], ["In", "4d", 0, 0.5, 0.25], ["Al", "2b", 0, 0, 0.5], ["Sb", "8i", 0.2395, 0.2395, 0.3792]], "relaxed_in": "r²SCAN+rVV10", "starting_structure": "a guess, made by putting other elements into another crystal's structure, and relaxing or resizing it with learned potentials"}, "values": {"net_doping_per_cm3": [1e+18, 1e+19, 1e+20, 1e+21], "seebeck_coefficient_microvolt_per_K": {"300 K": [-107, -56, -68, null], "600 K": [-207, -138, -124, null], "900 K": [-259, -228, -169, null]}, "seebeck_coefficient_with_scattering_by_density_of_states_microvolt_per_K": {"300 K": [-52, 32, -9, null], "600 K": [-116, 8, 29, null], "900 K": [-162, -37, 41, null]}, "seebeck_coefficient_by_axis_microvolt_per_K": {"a": {"300 K": [-106, -57, -69, null], "600 K": [-208, -141, -125, null], "900 K": [-265, -233, -170, null]}, "c": {"300 K": [-107, -53, -65, null], "600 K": [-204, -129, -120, null], "900 K": [-244, -217, -166, null]}}, "conductivity_over_relaxation_time_1e18_per_ohm_m_s": {"300 K": [0.58, 3.3, 17, null], "600 K": [0.47, 2.9, 16, null], "900 K": [0.48, 2.4, 16, null]}, "conductivity_over_relaxation_time_by_axis_1e18_per_ohm_m_s": {"a": {"300 K": [0.6, 3.4, 18, null], "600 K": [0.49, 3.0, 18, null], "900 K": [0.5, 2.5, 17, null]}, "c": {"300 K": [0.54, 3.0, 14, null], "600 K": [0.44, 2.6, 14, null], "900 K": [0.44, 2.1, 13, null]}}, "undoped_seebeck_coefficient_microvolt_per_K": {"300 K": -515, "600 K": -254, "900 K": -195}, "undoped_seebeck_coefficient_with_scattering_by_density_of_states_microvolt_per_K": {"300 K": -628, "600 K": -300, "900 K": -202}, "undoped_seebeck_coefficient_by_axis_microvolt_per_K": {"a": {"300 K": -521, "600 K": -259, "900 K": -205}, "c": {"300 K": -502, "600 K": -243, "900 K": -174}}, "undoped_conductivity_over_relaxation_time_1e18_per_ohm_m_s": {"300 K": 0.00047, "600 K": 0.054, "900 K": 0.32}, "undoped_conductivity_over_relaxation_time_by_axis_1e18_per_ohm_m_s": {"a": {"300 K": 0.00048, "600 K": 0.056, "900 K": 0.33}, "c": {"300 K": 0.00044, "600 K": 0.051, "900 K": 0.3}}, "undoped_carriers_of_each_sign_per_cm3": {"300 K": 600000000000000.0, "600 K": 9.1e+16, "900 K": 8.2e+17}, "fermi_level_above_the_conduction_band_bottom_eV": {"300 K": [0.09, 0.28, 0.46, null], "600 K": [0.04, 0.23, 0.44, null], "900 K": [-0.02, 0.16, 0.4, null]}, "conductivity_mass_in_electron_masses": {"300 K": [0.049, 0.087, 0.17, null], "600 K": [0.06, 0.098, 0.17, null], "900 K": [0.09, 0.12, 0.18, null]}, "seebeck_mass_in_electron_masses": {"300 K": [0.039, 0.088, 0.5, null], "600 K": [0.052, 0.13, 0.5, null], "900 K": [0.11, 0.19, 0.52, null]}, "highest_power_factor_over_relaxation_time_1e10_W_per_m_K2_s": {"300 K": 8.5, "600 K": 30, "900 K": 57}, "doping_at_that_power_factor_per_cm3": {"300 K": 1e+20, "600 K": 2e+20, "900 K": 2e+20}, "seebeck_coefficient_at_that_power_factor_microvolt_per_K": {"300 K": -61, "600 K": -106, "900 K": -136}, "with_a_coefficient_of_at_least_100_microvolt_per_K": {"highest_power_factor_over_relaxation_time_1e10_W_per_m_K2_s": {"300 K": 0.67}, "doping_at_that_power_factor_per_cm3": {"300 K": 6e+17}, "seebeck_coefficient_at_that_power_factor_microvolt_per_K": {"300 K": -132}}, "gap_of_these_bands_eV": 0.38}, "ground_state": {"method": "r²SCAN+rVV10", "program": "dft", "energy_above_hull_meV_per_atom": 1, "magnetic_order": "none"}, "notes_on_the_results": {"notes": ["The undoped crystal's own electrons and holes change the coefficient by 10 μV/K or more up to 10¹⁸ per cm³ at 900 K, and the second set's often at heavier doping and lower temperature too. Those values hang on the gap, and on giving electrons and holes the same relaxation time. r²SCAN usually makes a gap too narrow. HSE06 gives these bands a gap of 0.64 eV.", "The bands have a gap of 0.38 eV, against a gap of 0.60 eV without spin–orbit coupling.", "Within 0.3 eV of their bottom, the conduction bands have minima at Γ (one valley).", "The undoped values hang on the gap, and the coefficient above all on the assumption that electrons and holes have the same relaxation time. At 300 and 600 K they hold only for a perfect crystal, since a real one's defects can outnumber so few carriers.", "A null Seebeck coefficient at one doping is where the Fermi level would lie over 0.5 eV beyond the gap, which wasn't calculated.", "The highest power factor is sought among the dopings of 10¹⁷ to 10²¹ per cm³ that give the coefficient the carriers' own sign, and leave the Fermi level within 0.5 eV of the gap. At 300, 600 and 900 K it is still rising at one of those limits. At 300 K its coefficient is under 100 μV/K in size, so the carriers' own conduction of heat would leave a poor thermoelectric."]}, "run_times": {"this_property": ["r²SCAN single point, 2 runs (8 atoms): 7 s (32 k-points) and 11 s (147 k-points) on 4 vCPUs (AMD EPYC).", "r²SCAN single point with band energies, 2 runs (8 atoms, 5×5×5 k-mesh): 11 s (bands at 3 k-points) and 20 s (bands at 61 k-points) on 4 vCPUs (AMD EPYC).", "r²SCAN+SOC single point with band energies, 4 runs (8 atoms, 75 k-points): from 15 s (bands at 20 k-points) to 37 s (bands at 83 k-points) on 16 vCPUs (AMD EPYC), summing to 92 s.", "BoltzTraP2, band interpolation and Boltzmann transport (8 atoms, 12 bands, 136 irreducible k-points): 9 s on 4 vCPUs (AMD EPYC).", "BoltzTraP2, band interpolation and search for valleys (8 atoms, 12 bands, 136 irreducible k-points): 9 s on 4 vCPUs (AMD EPYC).", "Together these used 29 vCPU-minutes."]}}